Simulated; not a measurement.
{"formula": "NaEu3Ti4O12", "space_group": "Pm", "property": "magnetic ground state among collinear orders", "method": {"name": "r²SCAN", "program": "dft", "known_error": "On compounds whose moments are Eu's in our tests, it told rightly whether a magnet has a net moment or is an antiferromagnet in 40 of 65, gave a net moment to 25 of the 51 antiferromagnets, and gave moments to all 6 that have no magnetic order. Its competing phases and elements may have used any of our builds. Put on one zero, their energies agreed within 0.13 meV per atom in nine of ten, but about one magnetic run in fifty ended in another state."}, "notes": ["The moments are spins alone, and a site's is that within a sphere whose radius is about 0.4 of its atom's shortest bond.", "A label such as Eu1 counts that element's sites, in the structure's order.", "The polarisation is averaged over about 0.1 eV.", "r²SCAN can make the volume of a compound of divalent Eu 5% too small.", "r²SCAN can choose the wrong magnetic order in a metal."], "caution": "Some of these results are doubtful; see the notes after them.", "structure": {"cell": {"a": 5.457, "b": 7.735, "c": 5.477, "beta": 90.12}, "sites": [["Na", "1a", -0.0064, 0, 0.0127], ["Eu", "1a", 0.4921, 0, 0.5004], ["Eu", "1b", 0.5006, 0.5, 0.548], ["Eu", "1b", 0.9912, 0.5, 0.0521], ["Ti", "2c", 0.4897, 0.2442, 0.0261], ["Ti", "2c", 0.9943, 0.2466, 0.5313], ["O", "1a", 0.5585, 0, 0.0151], ["O", "1a", 0.9437, 0, 0.5383], ["O", "1b", 0.0577, 0.5, 0.5006], ["O", "1b", 0.44, 0.5, 0.0166], ["O", "2c", 0.2235, 0.218, 0.2377], ["O", "2c", 0.288, 0.2304, 0.729], ["O", "2c", 0.7197, 0.2787, 0.298], ["O", "2c", 0.7782, 0.2901, 0.7923]], "relaxed_in": "r²SCAN", "starting_structure": "a guess, made by putting other elements into another crystal's structure, and relaxing or resizing it with learned potentials"}, "values": {"magnetic_order": "ferromagnetic", "kind_of_order_is_decided_in_this_method": false, "net_moment_μB_per_formula_unit": 20.0, "magnetisation_T": 1.01, "site_moments_μB": {"Eu1": 6.47, "Eu2": 6.41, "Eu3": 6.44, "Ti1": 0.04, "Ti2": 0.04}, "spin_polarisation_at_fermi_level_percent": 99, "whole_band_gap_of_the_insulating_spin_eV": 2.82, "list_of_orders": [{"order": "parallel spins", "energy_meV_per_magnetic_atom": 0}, {"order": "spins opposed in all of the Eu2–Eu3 pairs at 3.82 Å, all of the Eu1–Eu2 pairs at 3.88 Å, none of the Eu1–Eu3 pairs at 5.33 Å, none of the Eu1–Eu1 pairs at 5.46 Å and none of the Eu2–Eu2 pairs at 5.46 Å", "energy_meV_per_magnetic_atom": 1.2}, {"order": "spins opposed in none of the Eu2–Eu3 pairs at 3.82 Å, all of the Eu1–Eu2 pairs at 3.88 Å, all of the Eu1–Eu3 pairs at 5.33 Å, none of the Eu1–Eu1 pairs at 5.46 Å and none of the Eu2–Eu2 pairs at 5.46 Å", "energy_meV_per_magnetic_atom": 3.2}]}, "ground_state": {"method": "r²SCAN", "program": "dft", "energy_above_hull_meV_per_atom": 0}, "notes_on_the_results": {"notes": ["By their coarse meshes of k-points, the list's energies can be several meV off.", "The magnetic order is undecided, since the lowest states are too close to rank with confidence. One of them has a net moment of 6.8 μB per formula unit, and the values are for another. The pairs that O bridges at over 140° are Eu–O–Eu at 5.33 to 5.62 Å (165 to 175°).", "This is the lowest state found from 15 collinear starts. The list's distances and energies, per Eu, are from rougher runs with fewer k-points, on the structure relaxed from parallel spins. With the full k-points, and relaxed only where that promised a gain, the best other state lies 1.2 meV per Eu higher. The list leaves out further states, from +4.1 up.", "It is a half-metal, with its gap in the minority spin. r²SCAN puts europium's filled 4f states too high, which often closes a gap, and then makes its magnetic order and spin polarisation unreliable. In that functional the crystal's electrons nearly fill whole bands, so the real one may well be a semiconductor."]}}